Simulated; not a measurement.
{"formula": "CaBi(BF4)F6", "space_group": "P2_1/c", "property": "Bader charges", "method": {"name": "r²SCAN, with Bader's analysis of the density", "program": "our DFT code", "known_error": "In our tests on over 100 crystals, our DFT code's and VASP's mean charges of an element differed by 0.01 e in the median, and by about 0.3 e at most, in perchlorates, where our DFT code's match a calculation with all the electrons."}, "notes": ["Sites are numbered by element in the order of the structure's list, and are given only where an element's atoms differ by 0.05 e or more.", "A Bader charge is not an oxidation state: in a salt it's usually smaller, and in an alloy it also counts how the atoms share the space.", "Our own script averages the atoms' charges, and gives any maximum of the density on a bond between two like atoms of a non-metal or metalloid to those atoms.", "The values leave out spin–orbit coupling.", "The remaining notes are on the crystal's structure and ground state.", "The gap of a halide in r²SCAN is typically 25 to 35% too narrow, by our tests."], "structure": {"cell": {"a": 8.467, "b": 9.575, "c": 8.942, "beta": 92.82}, "sites": [["Ca", "4e", 0.1785, 0.0243, 0.2815], ["Bi", "4e", 0.3318, 0.0616, 0.7364], ["B", "4e", 0.0582, 0.7327, 0.5024], ["F", "4e", 0.0171, 0.1514, 0.1097], ["F", "4e", 0.0565, 0.1954, 0.4195], ["F", "4e", 0.0931, 0.0558, 0.7067], ["F", "4e", 0.1447, 0.6452, 0.6006], ["F", "4e", 0.1597, 0.6705, 0.9399], ["F", "4e", 0.3235, 0.2278, 0.2312], ["F", "4e", 0.3201, 0.0732, 0.9568], ["F", "4e", 0.3393, 0.068, 0.5113], ["F", "4e", 0.3381, 0.6438, 0.2382], ["F", "4e", 0.4295, 0.5686, 0.7497]], "relaxed_in": "r²SCAN", "starting_structure": "a guess, made by putting other elements into another crystal's structure, and relaxing or resizing it with learned potentials"}, "values": {"mean_charges_e": {"Ca": 1.76, "Bi": 3.04, "B": 2.53, "F": -0.73}, "charges_of_unlike_sites_e": {"F1": -0.85, "F2": -0.85, "F3": -0.69, "F4": -0.85, "F5": -0.85, "F6": -0.67, "F7": -0.62, "F8": -0.67, "F9": -0.6, "F10": -0.67}, "mean_basin_volumes_Å3": {"Ca": 11.5, "Bi": 11.6, "B": 1.0, "F": 15.0}}, "ground_state": {"method": "r²SCAN", "program": "our DFT code", "energy_above_hull_meV_per_atom": 0, "magnetic_order": "none"}, "notes_on_the_results": {"notes": ["The basins leave out 4% of the cell, where the density is under 0.001 electrons per bohr³."]}, "run_times": {"this_property": ["Our DFT code, r²SCAN single point with Bader charges (52 atoms, 54 k-points): 43 s on 16 vCPUs (AMD EPYC)."]}}